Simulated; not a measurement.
{"formula": "Zr2(AsO4)2(SO4)", "space_group": "Cc", "property": "infrared spectrum", "method": {"name": "r²SCAN, from the harmonic vibrations at Γ and the Born charges", "program": "dft", "known_error": "In our tests of r²SCAN on 200 measured infrared and Raman lines of 41 crystals, half of the frequencies were within 1.6% and nine in ten within 7%, soft ones worst, but no intensity was compared with a measurement."}, "notes": ["By symmetry, the optical modes are 49A′ + 50A″, seen in both Raman and infrared spectra.", "Only a few kinds of bond are examined in naming a mode's motion, so it may also stretch others.", "The lines are at their harmonic, transverse frequencies. Stability away from Γ wasn't calculated. Intensities are areas, averaged over directions and for a mole of the formula as it's written. A relative one has the largest as 100. Brackets give the direction of the field that is absorbed. Only the main shares of the kinetic energy are given.", "The remaining notes are on the crystal's structure and ground state.", "The gap in r²SCAN is typically 20 to 30% too narrow, by our tests."], "caution": "Some of these results are doubtful; see the notes after them.", "values": {"infrared_active_lines": 99, "strongest_line_cm-1": 839, "its_intensity_km_per_mol": 2075, "total_intensity_km_per_mol": 19262, "highest_polar_longitudinal_frequency_cm-1": 1216, "lines": [{"frequency_cm-1": 16, "symmetry": "A″ (∥ b)", "relative_intensity": 0, "raman_active": true, "kinetic_energy": "O 96%", "motion": "turns AsO₄ groups"}, {"frequency_cm-1": 37, "symmetry": "A′ (⊥ b)", "relative_intensity": 0, "raman_active": true, "kinetic_energy": "O 88%", "motion": "turns AsO₄ groups"}, {"frequency_cm-1": 39, "symmetry": "A″ (∥ b)", "relative_intensity": 0, "raman_active": true, "kinetic_energy": "O 88%", "motion": "turns AsO₄ groups"}, {"frequency_cm-1": 81, "symmetry": "A″ (∥ b)", "relative_intensity": 0, "raman_active": true, "kinetic_energy": "O 78%"}, {"frequency_cm-1": 81, "symmetry": "A′ (⊥ b)", "relative_intensity": 0, "raman_active": true, "kinetic_energy": "O 75%, As 15%"}, {"frequency_cm-1": 96, "symmetry": "A′ (⊥ b)", "relative_intensity": 0, "raman_active": true, "kinetic_energy": "O 71%"}, {"frequency_cm-1": 97, "symmetry": "A″ (∥ b)", "relative_intensity": 0, "raman_active": true, "kinetic_energy": "O 64%, As 32%", "motion": "shifts AsO₄ groups"}, {"frequency_cm-1": 102, "symmetry": "A″ (∥ b)", "relative_intensity": 0, "raman_active": true, "kinetic_energy": "O 49%, As 26%, Zr 24%"}, {"frequency_cm-1": 102, "symmetry": "A′ (⊥ b)", "relative_intensity": 0, "raman_active": true, "kinetic_energy": "O 65%, Zr 26%"}, {"frequency_cm-1": 108, "symmetry": "A′ (⊥ b)", "relative_intensity": 0, "raman_active": true, "kinetic_energy": "O 45%, Zr 29%, As 21%"}, {"frequency_cm-1": 109, "symmetry": "A″ (∥ b)", "relative_intensity": 0, "raman_active": true, "kinetic_energy": "O 39%, Zr 28%, As 23%"}, {"frequency_cm-1": 114, "symmetry": "A′ (⊥ b)", "relative_intensity": 0, "raman_active": true, "kinetic_energy": "O 58%, As 21%"}, {"frequency_cm-1": 115, "symmetry": "A′ (⊥ b)", "relative_intensity": 0, "raman_active": true, "kinetic_energy": "O 42%, As 35%, Zr 22%"}, {"frequency_cm-1": 118, "symmetry": "A″ (∥ b)", "relative_intensity": 0, "raman_active": true, "kinetic_energy": "O 38%, Zr 33%, As 28%"}, {"frequency_cm-1": 120, "symmetry": "A′ (⊥ b)", "relative_intensity": 0, "raman_active": true, "kinetic_energy": "O 50%, As 19%, Zr 18%"}, {"frequency_cm-1": 128, "symmetry": "A′ (⊥ b)", "relative_intensity": 0, "raman_active": true, "kinetic_energy": "O 65%, As 19%"}, {"frequency_cm-1": 129, "symmetry": "A″ (∥ b)", "relative_intensity": 0, "raman_active": true, "kinetic_energy": "O 54%, Zr 24%"}, {"frequency_cm-1": 133, "symmetry": "A′ (⊥ b)", "relative_intensity": 0, "raman_active": true, "kinetic_energy": "O 63%, Zr 16%"}, {"frequency_cm-1": 138, "symmetry": "A″ (∥ b)", "relative_intensity": 1, "raman_active": true, "kinetic_energy": "O 62%, Zr 16%"}, {"frequency_cm-1": 148, "symmetry": "A′ (⊥ b)", "relative_intensity": 0, "raman_active": true, "kinetic_energy": "O 82%"}, {"frequency_cm-1": 160, "symmetry": "A″ (∥ b)", "relative_intensity": 0, "raman_active": true, "kinetic_energy": "O 71%, Zr 15%"}, {"frequency_cm-1": 163, "symmetry": "A″ (∥ b)", "relative_intensity": 0, "raman_active": true, "kinetic_energy": "O 80%"}, {"frequency_cm-1": 173, "symmetry": "A″ (∥ b)", "relative_intensity": 0, "raman_active": true, "kinetic_energy": "O 80%"}, {"frequency_cm-1": 182, "symmetry": "A′ (⊥ b)", "relative_intensity": 3, "raman_active": true, "kinetic_energy": "O 88%", "motion": "turns AsO₄ groups"}, {"frequency_cm-1": 192, "symmetry": "A″ (∥ b)", "relative_intensity": 0, "raman_active": true, "kinetic_energy": "O 50%, Zr 41%"}, {"frequency_cm-1": 204, "symmetry": "A′ (⊥ b)", "relative_intensity": 5, "raman_active": true, "kinetic_energy": "O 81%"}, {"frequency_cm-1": 204, "symmetry": "A″ (∥ b)", "relative_intensity": 2, "raman_active": true, "kinetic_energy": "O 86%", "motion": "turns AsO₄ groups"}, {"frequency_cm-1": 206, "symmetry": "A′ (⊥ b)", "relative_intensity": 16, "raman_active": true, "kinetic_energy": "O 71%, Zr 22%"}, {"frequency_cm-1": 215, "symmetry": "A′ (⊥ b)", "relative_intensity": 7, "raman_active": true, "kinetic_energy": "O 65%, Zr 29%"}, {"frequency_cm-1": 216, "symmetry": "A″ (∥ b)", "relative_intensity": 10, "raman_active": true, "kinetic_energy": "O 76%"}, {"frequency_cm-1": 218, "symmetry": "A″ (∥ b)", "relative_intensity": 0, "raman_active": true, "kinetic_energy": "O 59%, Zr 36%"}, {"frequency_cm-1": 226, "symmetry": "A′ (⊥ b)", "relative_intensity": 2, "raman_active": true, "kinetic_energy": "O 64%, Zr 31%"}, {"frequency_cm-1": 229, "symmetry": "A″ (∥ b)", "relative_intensity": 0, "raman_active": true, "kinetic_energy": "Zr 49%, O 47%"}, {"frequency_cm-1": 241, "symmetry": "A″ (∥ b)", "relative_intensity": 10, "raman_active": true, "kinetic_energy": "O 75%"}, {"frequency_cm-1": 244, "symmetry": "A′ (⊥ b)", "relative_intensity": 3, "raman_active": true, "kinetic_energy": "O 49%, Zr 43%"}, {"frequency_cm-1": 251, "symmetry": "A′ (⊥ b)", "relative_intensity": 9, "raman_active": true, "kinetic_energy": "O 75%, Zr 20%"}, {"frequency_cm-1": 251, "symmetry": "A″ (∥ b)", "relative_intensity": 0, "raman_active": true, "kinetic_energy": "O 50%, Zr 47%"}, {"frequency_cm-1": 252, "symmetry": "A′ (⊥ b)", "relative_intensity": 17, "raman_active": true, "kinetic_energy": "O 70%, Zr 24%"}, {"frequency_cm-1": 259, "symmetry": "A″ (∥ b)", "relative_intensity": 2, "raman_active": true, "kinetic_energy": "O 60%, Zr 29%"}, {"frequency_cm-1": 262, "symmetry": "A′ (⊥ b)", "relative_intensity": 17, "raman_active": true, "kinetic_energy": "O 81%, Zr 15%"}, {"frequency_cm-1": 273, "symmetry": "A″ (∥ b)", "relative_intensity": 29, "raman_active": true, "kinetic_energy": "O 71%, Zr 21%"}, {"frequency_cm-1": 275, "symmetry": "A′ (⊥ b)", "relative_intensity": 45, "raman_active": true, "kinetic_energy": "O 82%"}, {"frequency_cm-1": 290, "symmetry": "A″ (∥ b)", "relative_intensity": 16, "raman_active": true, "kinetic_energy": "O 85%", "motion": "bends AsO₄ groups"}, {"frequency_cm-1": 295, "symmetry": "A″ (∥ b)", "relative_intensity": 2, "raman_active": true, "kinetic_energy": "O 78%"}, {"frequency_cm-1": 296, "symmetry": "A′ (⊥ b)", "relative_intensity": 19, "raman_active": true, "kinetic_energy": "O 78%, Zr 16%"}, {"frequency_cm-1": 308, "symmetry": "A′ (⊥ b)", "relative_intensity": 2, "raman_active": true, "kinetic_energy": "O 87%", "motion": "bends AsO₄ groups"}, {"frequency_cm-1": 314, "symmetry": "A″ (∥ b)", "relative_intensity": 2, "raman_active": true, "kinetic_energy": "O 77%"}, {"frequency_cm-1": 331, "symmetry": "A′ (⊥ b)", "relative_intensity": 2, "raman_active": true, "kinetic_energy": "O 92%", "motion": "bends AsO₄ groups"}, {"frequency_cm-1": 339, "symmetry": "A″ (∥ b)", "relative_intensity": 7, "raman_active": true, "kinetic_energy": "O 83%", "motion": "bends AsO₄ groups"}, {"frequency_cm-1": 342, "symmetry": "A′ (⊥ b)", "relative_intensity": 0, "raman_active": true, "kinetic_energy": "O 75%, As 19%", "motion": "bends AsO₄ groups"}, {"frequency_cm-1": 352, "symmetry": "A′ (⊥ b)", "relative_intensity": 0, "raman_active": true, "kinetic_energy": "O 67%, As 27%", "motion": "bends AsO₄ groups"}, {"frequency_cm-1": 358, "symmetry": "A″ (∥ b)", "relative_intensity": 0, "raman_active": true, "kinetic_energy": "O 89%", "motion": "bends AsO₄ groups"}, {"frequency_cm-1": 361, "symmetry": "A″ (∥ b)", "relative_intensity": 0, "raman_active": true, "kinetic_energy": "O 59%, As 27%", "motion": "bends AsO₄ groups"}, {"frequency_cm-1": 368, "symmetry": "A′ (⊥ b)", "relative_intensity": 2, "raman_active": true, "kinetic_energy": "O 70%, As 16%", "motion": "bends AsO₄ groups"}, {"frequency_cm-1": 376, "symmetry": "A″ (∥ b)", "relative_intensity": 1, "raman_active": true, "kinetic_energy": "O 53%, As 42%", "motion": "bends AsO₄ groups"}, {"frequency_cm-1": 383, "symmetry": "A′ (⊥ b)", "relative_intensity": 4, "raman_active": true, "kinetic_energy": "As 44%, O 37%, Zr 19%"}, {"frequency_cm-1": 396, "symmetry": "A″ (∥ b)", "relative_intensity": 0, "raman_active": true, "kinetic_energy": "O 73%, As 16%", "motion": "bends AsO₄ groups"}, {"frequency_cm-1": 399, "symmetry": "A″ (∥ b)", "relative_intensity": 0, "raman_active": true, "kinetic_energy": "O 44%, As 43%", "motion": "bends AsO₄ groups"}, {"frequency_cm-1": 418, "symmetry": "A′ (⊥ b)", "relative_intensity": 0, "raman_active": true, "kinetic_energy": "O 49%, As 31%, Zr 20%"}, {"frequency_cm-1": 422, "symmetry": "A″ (∥ b)", "relative_intensity": 0, "raman_active": true, "kinetic_energy": "O 43%, As 33%, Zr 23%", "motion": "bends AsO₄ groups"}, {"frequency_cm-1": 429, "symmetry": "A′ (⊥ b)", "relative_intensity": 0, "raman_active": true, "kinetic_energy": "O 48%, As 30%, Zr 21%"}, {"frequency_cm-1": 435, "symmetry": "A′ (⊥ b)", "relative_intensity": 0, "raman_active": true, "kinetic_energy": "O 99%", "motion": "bends SO₄ groups"}, {"frequency_cm-1": 437, "symmetry": "A″ (∥ b)", "relative_intensity": 0, "raman_active": true, "kinetic_energy": "O 95%", "motion": "bends SO₄ groups"}, {"frequency_cm-1": 438, "symmetry": "A′ (⊥ b)", "relative_intensity": 0, "raman_active": true, "kinetic_energy": "O 83%", "motion": "bends SO₄ groups"}, {"frequency_cm-1": 441, "symmetry": "A″ (∥ b)", "relative_intensity": 0, "raman_active": true, "kinetic_energy": "O 97%", "motion": "bends SO₄ groups"}, {"frequency_cm-1": 453, "symmetry": "A′ (⊥ b)", "relative_intensity": 13, "raman_active": true, "kinetic_energy": "O 60%, As 34%", "motion": "bends AsO₄ groups"}, {"frequency_cm-1": 465, "symmetry": "A″ (∥ b)", "relative_intensity": 0, "raman_active": true, "kinetic_energy": "O 57%, As 31%", "motion": "bends AsO₄ groups"}, {"frequency_cm-1": 487, "symmetry": "A′ (⊥ b)", "relative_intensity": 0, "raman_active": true, "kinetic_energy": "O 59%, As 29%", "motion": "bends AsO₄ groups"}, {"frequency_cm-1": 503, "symmetry": "A″ (∥ b)", "relative_intensity": 0, "raman_active": true, "kinetic_energy": "O 60%, As 26%", "motion": "bends AsO₄ groups"}, {"frequency_cm-1": 596, "symmetry": "A″ (∥ b)", "relative_intensity": 0, "raman_active": true, "kinetic_energy": "O 69%, S 30%", "motion": "bends SO₄ groups"}, {"frequency_cm-1": 597, "symmetry": "A′ (⊥ b)", "relative_intensity": 0, "raman_active": true, "kinetic_energy": "O 70%, S 29%", "motion": "bends SO₄ groups"}, {"frequency_cm-1": 604, "symmetry": "A″ (∥ b)", "relative_intensity": 0, "raman_active": true, "kinetic_energy": "O 70%, S 30%", "motion": "bends SO₄ groups"}, {"frequency_cm-1": 607, "symmetry": "A′ (⊥ b)", "relative_intensity": 0, "raman_active": true, "kinetic_energy": "O 70%, S 28%", "motion": "bends SO₄ groups"}, {"frequency_cm-1": 642, "symmetry": "A′ (⊥ b)", "relative_intensity": 3, "raman_active": true, "kinetic_energy": "O 72%, S 28%", "motion": "bends SO₄ groups"}, {"frequency_cm-1": 648, "symmetry": "A″ (∥ b)", "relative_intensity": 0, "raman_active": true, "kinetic_energy": "O 73%, S 25%", "motion": "bends SO₄ groups"}, {"frequency_cm-1": 829, "symmetry": "A′ (⊥ b)", "relative_intensity": 74, "raman_active": true, "kinetic_energy": "O 86%", "motion": "stretches As–O antisymmetrically"}, {"frequency_cm-1": 836, "symmetry": "A′ (⊥ b)", "relative_intensity": 70, "raman_active": true, "kinetic_energy": "O 85%, As 15%", "motion": "stretches As–O antisymmetrically"}, {"frequency_cm-1": 837, "symmetry": "A″ (∥ b)", "relative_intensity": 96, "raman_active": true, "kinetic_energy": "O 84%, As 16%", "motion": "stretches As–O antisymmetrically"}, {"frequency_cm-1": 839, "symmetry": "A′ (⊥ b)", "relative_intensity": 100, "raman_active": true, "kinetic_energy": "O 85%, As 15%", "motion": "stretches As–O antisymmetrically"}, {"frequency_cm-1": 841, "symmetry": "A″ (∥ b)", "relative_intensity": 10, "raman_active": true, "kinetic_energy": "O 86%", "motion": "stretches As–O antisymmetrically"}, {"frequency_cm-1": 847, "symmetry": "A″ (∥ b)", "relative_intensity": 14, "raman_active": true, "kinetic_energy": "O 86%", "motion": "stretches As–O antisymmetrically"}, {"frequency_cm-1": 850, "symmetry": "A′ (⊥ b)", "relative_intensity": 29, "raman_active": true, "kinetic_energy": "O 86%", "motion": "stretches As–O antisymmetrically"}, {"frequency_cm-1": 858, "symmetry": "A″ (∥ b)", "relative_intensity": 29, "raman_active": true, "kinetic_energy": "O 86%", "motion": "stretches As–O antisymmetrically"}, {"frequency_cm-1": 864, "symmetry": "A′ (⊥ b)", "relative_intensity": 1, "raman_active": true, "kinetic_energy": "O 87%", "motion": "stretches As–O antisymmetrically"}, {"frequency_cm-1": 951, "symmetry": "A″ (∥ b)", "relative_intensity": 3, "raman_active": true, "kinetic_energy": "O 82%", "motion": "stretches As–O antisymmetrically"}, {"frequency_cm-1": 954, "symmetry": "A″ (∥ b)", "relative_intensity": 26, "raman_active": true, "kinetic_energy": "O 86%", "motion": "stretches As–O antisymmetrically"}, {"frequency_cm-1": 955, "symmetry": "A′ (⊥ b)", "relative_intensity": 14, "raman_active": true, "kinetic_energy": "O 85%", "motion": "stretches As–O antisymmetrically"}, {"frequency_cm-1": 975, "symmetry": "A″ (∥ b)", "relative_intensity": 0, "raman_active": true, "kinetic_energy": "O 97%", "motion": "stretches As–O symmetrically"}, {"frequency_cm-1": 981, "symmetry": "A′ (⊥ b)", "relative_intensity": 7, "raman_active": true, "kinetic_energy": "O 96%", "motion": "stretches As–O"}, {"frequency_cm-1": 984, "symmetry": "A″ (∥ b)", "relative_intensity": 4, "raman_active": true, "kinetic_energy": "O 95%", "motion": "stretches As–O"}, {"frequency_cm-1": 1000, "symmetry": "A′ (⊥ b)", "relative_intensity": 0, "raman_active": true, "kinetic_energy": "O 99%", "motion": "stretches As–O symmetrically"}, {"frequency_cm-1": 1065, "symmetry": "A″ (∥ b)", "relative_intensity": 3, "raman_active": true, "kinetic_energy": "O 96%", "motion": "stretches S–O symmetrically"}, {"frequency_cm-1": 1071, "symmetry": "A′ (⊥ b)", "relative_intensity": 18, "raman_active": true, "kinetic_energy": "O 90%", "motion": "stretches S–O"}, {"frequency_cm-1": 1086, "symmetry": "A′ (⊥ b)", "relative_intensity": 64, "raman_active": true, "kinetic_energy": "O 66%, S 33%", "motion": "stretches S–O antisymmetrically"}, {"frequency_cm-1": 1109, "symmetry": "A″ (∥ b)", "relative_intensity": 31, "raman_active": true, "kinetic_energy": "O 62%, S 37%", "motion": "stretches S–O antisymmetrically"}, {"frequency_cm-1": 1118, "symmetry": "A′ (⊥ b)", "relative_intensity": 36, "raman_active": true, "kinetic_energy": "O 57%, S 42%", "motion": "stretches S–O antisymmetrically"}, {"frequency_cm-1": 1163, "symmetry": "A″ (∥ b)", "relative_intensity": 2, "raman_active": true, "kinetic_energy": "O 64%, S 34%", "motion": "stretches S–O antisymmetrically"}, {"frequency_cm-1": 1169, "symmetry": "A′ (⊥ b)", "relative_intensity": 21, "raman_active": true, "kinetic_energy": "O 64%, S 35%", "motion": "stretches S–O antisymmetrically"}, {"frequency_cm-1": 1194, "symmetry": "A″ (∥ b)", "relative_intensity": 17, "raman_active": true, "kinetic_energy": "O 61%, S 37%", "motion": "stretches S–O antisymmetrically"}]}, "structure": {"cell": {"a": 15.837, "b": 9.092, "c": 9.525, "beta": 124.76}, "sites": [["Zr", "4a", 0, 0.2485, 0], ["Zr", "4a", 0.2227, 0.2493, 0.6481], ["As", "4a", 0.1065, 0.032, 0.8182], ["As", "4a", 0.253, 0.3945, 0.3323], ["S", "4a", 0.4692, 0.1085, 0.8229], ["O", "4a", 0.0233, 0.0709, 0.1476], ["O", "4a", 0.0377, 0.1417, 0.8588], ["O", "4a", 0.0625, 0.3224, 0.4693], ["O", "4a", 0.1433, 0.3247, 0.1662], ["O", "4a", 0.1772, 0.1351, 0.7772], ["O", "4a", 0.1857, 0.0751, 0.486], ["O", "4a", 0.2591, 0.3742, 0.5121], ["O", "4a", 0.2568, 0.4256, 0.8017], ["O", "4a", 0.3484, 0.3028, 0.3446], ["O", "4a", 0.3789, 0.1775, 0.8056], ["O", "4a", 0.4684, 0.0496, 0.3555], ["O", "4a", 0.4634, 0.1274, 0.6647]], "relaxed_in": "r²SCAN", "starting_structure": "a guess, made by putting other elements into another crystal's structure, and relaxing or resizing it with learned potentials"}, "ground_state": {"method": "r²SCAN", "program": "dft", "energy_above_hull_meV_per_atom": 0, "magnetic_order": "none"}, "notes_on_the_results": {"notes": ["The second strongest line, at 837 cm⁻¹, is 96% as strong as the strongest, so a small error could make them change places.", "The Born charges, as means over directions and each element's atoms, are 5.76 for Zr, 4.31 for As, 4.41 for S and −2.05 for O. A line's dipole needn't follow from the mean Born charges, since their principal values run from 3.30 to 4.95 for As, from 3.41 to 5.04 for S and from −4.58 to −0.82 for O.", "The lowest vibration at Γ, at 16 cm⁻¹, is too near zero to tell whether the crystal would distort."]}, "run_times": {"this_property": ["r²SCAN DFPT Γ-point phonons, permittivity and Born charges with their ground state (34 atoms, 16 k-points, further k-points of its own for the field's response): 4.5 min on 16 vCPUs (Intel Xeon)."]}}